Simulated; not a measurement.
{"formula": "La2O2(CN2)", "space_group": "P6_3/mmc", "property": "elastic stiffness", "method": {"name": "r²SCAN, from the stresses under strains of about 1% with the atoms relaxed, at 0 K", "program": "dft", "known_error": "In our tests of r²SCAN on semiconductors and insulators without moments, the bulk modulus was typically 6% from the measured one (167 crystals), and the shear modulus 4%, mostly too high (57)."}, "notes": ["The constants are the independent ones, in Voigt's notation, with x along a and y in the plane of a and b.", "The first three moduli are a polycrystal's, as Hill's means of Reuss's and Voigt's bounds, and they give the sound speeds and the Debye temperature. The hydrostatic bulk modulus is a single crystal's, in the limit of zero pressure. The minimum conductivity is Cahill's estimate of what vibrations alone would carry in the same solid fully disordered, at high temperature, and isn't the crystal's.", "An elastically stable crystal can still have unstable vibrations.", "The remaining notes are on the crystal's structure and ground state.", "The gap in r²SCAN is typically 20 to 30% too narrow, by our tests."], "caution": "Some of these results are doubtful; see the notes after them.", "values": {"bulk_modulus_GPa": 105, "shear_modulus_GPa": 18.1, "young_modulus_GPa": 51.3, "poisson_ratio": 0.42, "elastically_stable": true, "elastic_constants_GPa": {"C11": 159, "C12": 75.2, "C13": 75.3, "C33": 176, "C44": 3.8}, "density_g_per_cm3": 4.99, "hydrostatic_bulk_modulus_GPa": 105, "bulk_modulus_bounds_GPa": [105, 105], "shear_modulus_bounds_GPa": [8.5, 27.7], "universal_anisotropy_index": 11, "bulk_over_shear_modulus": 5.8, "young_moduli_along_x_y_z_GPa": [112, 112, 128], "linear_compressibilities_along_x_y_z_per_TPa": [3.38, 3.38, 2.78], "longitudinal_sound_speed_km_per_s": 5.09, "transverse_sound_speed_km_per_s": 1.9, "mean_sound_speed_km_per_s": 2.16, "debye_temperature_K": 252, "minimum_lattice_thermal_conductivity_W_per_m_K": 0.76}, "structure": {"cell": {"a": 3.997, "c": 16.827}, "sites": [["La", "4f", "1/3", "2/3", 0.0913], ["C", "2b", 0, 0, 0.25], ["O", "4f", "1/3", "2/3", 0.5517], ["N", "4e", 0, 0, 0.177]], "relaxed_in": "r²SCAN", "starting_structure": "a guess, made by putting other elements into another crystal's structure, and relaxing or resizing it with learned potentials"}, "ground_state": {"method": "r²SCAN", "program": "dft", "energy_above_hull_meV_per_atom": 0, "magnetic_order": "none"}, "notes_on_the_results": {"notes": ["The crystal is so anisotropic that its polycrystal's shear modulus, and what follows from that, is only a rough guide."]}, "run_times": {"this_property": ["r²SCAN relaxation in a fixed cell for the elastic constants, 3 runs (14 atoms, 128 k-points): from 11 s (1 step) to 23 s (5 steps) on 4 vCPUs (AMD EPYC), summing to 56 s.", "r²SCAN relaxation in a fixed cell for the elastic constants, 2 runs (14 atoms, 128 k-points, 5 steps): 17 to 19 s each on 16 vCPUs (AMD EPYC).", "Together these used 13 vCPU-minutes."]}}